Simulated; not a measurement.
{"formula": "Nb2Ru5Si", "space_group": "Pbam", "property": "Bader charges", "method": {"name": "r²SCAN, with Bader's analysis of the density", "program": "our DFT code", "known_error": "In our tests on over 100 crystals, our DFT code's and VASP's mean charges of an element differed by 0.01 e in the median, and by about 0.3 e at most, in perchlorates, where our DFT code's match a calculation with all the electrons."}, "notes": ["Sites are numbered by element in the order of the structure's list, and are given only where an element's atoms differ by 0.05 e or more.", "A Bader charge is not an oxidation state: in a salt it's usually smaller, and in an alloy it also counts how the atoms share the space.", "Our own script averages the atoms' charges, and gives any maximum of the density on a bond between two like atoms of a non-metal or metalloid to those atoms.", "Electrons between the atoms, as in an electride, count as an atom's unless the density has a maximum there."], "structure": {"cell": {"a": 5.367, "b": 10.42, "c": 4.081}, "sites": [["Nb", "4g", 0.165, 0.1392, 0], ["Ru", "2b", 0, 0, 0.5], ["Ru", "4g", 0.176, 0.3934, 0], ["Ru", "4h", 0.0958, 0.7413, 0.5], ["Si", "2d", 0, 0.5, 0.5]], "relaxed_in": "r²SCAN", "starting_structure": "a guess, made by putting other elements into another crystal's structure, and relaxing or resizing it with learned potentials"}, "values": {"mean_charges_e": {"Nb": 1.37, "Ru": -0.62, "Si": 0.34}, "charges_of_unlike_sites_e": {"Ru1": -0.58, "Ru2": -0.7, "Ru3": -0.55}, "mean_basin_volumes_Å3": {"Nb": 11.8, "Ru": 15.8, "Si": 11.6}}, "ground_state": {"method": "r²SCAN", "program": "our DFT code", "energy_above_hull_meV_per_atom": 0, "magnetic_order": "none"}, "run_times": {"this_property": ["Our DFT code, r²SCAN single point with Bader charges (16 atoms, 378 k-points): 18 s on 16 vCPUs (AMD EPYC)."]}}